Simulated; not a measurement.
{"series": "Adsorption of the compounds MH3 on fluorinated monoclinic HfO₂(-111), with 18.3 F per nm²", "what_changes": "the central atom M", "about": "These values are gathered from the members' own records, and the series may have further members that aren't given here. A pair of members is compared in the methods that have both. The methods disagree on it if two put it in opposite orders, each by more than any stated margin, and it's otherwise too close to tell if one is within that margin. Signs are counted likewise. A percentage is null where the mean size is within the margin. Agreement between methods doesn't show that they're right.", "quantities": [{"quantity": "adsorption energy, in eV", "methods_and_checks": ["Plane-wave PAW DFT, with one adsorbate in a periodic slab's cell. A learned potential proposed the poses, r²SCAN+rVV10 relaxed the best, and the other functionals took its lowest structure, which they relaxed again on metals and left as it was elsewhere, so another form may be lower in them. Each value is for the lowest structure found in which the adsorbate stays whole, counted from the clean slab and the free adsorbate, and is negative for binding. A member that reacted in every start, or in effect in its lowest structure, is missing. Reactions weren't searched for and no barrier was calculated, so a member with no remark on a lower product may be only metastable too. Members can also differ in their cell, as each one's coverage shows, and unlike surfaces in their slab's thickness and in how fully they're ended."], "members": [{"member": "BH3", "note": "0.8 per nm²; H bonded to the surface's Hf at 2.04 Å; counted from a metastable form of the clean slab; counted from the monomer, though its vapour can be largely dimers; its class is unchecked against measurements", "r²SCAN+rVV10": -0.82, "rev-vdW-DF2": -0.67, "RPBE-D3": -0.48, "HSE06-D3": -0.82, "ωB97M-V": -0.76}, {"member": "PH3", "note": "0.8 per nm²; P bonded to the surface's Hf at 2.94 Å, with 1 Hf–F bond of the slab opened; counted from a metastable form of the clean slab; its class is unchecked against measurements", "r²SCAN+rVV10": -0.68, "rev-vdW-DF2": -0.54, "RPBE-D3": -0.42, "HSE06-D3": -0.8, "ωB97M-V": -0.66}, {"member": "AsH3", "note": "0.8 per nm²; As bonded to the surface's Hf at 3.07 Å, with 1 Hf–F bond of the slab opened; counted from a metastable form of the clean slab; its class is unchecked against measurements", "r²SCAN+rVV10": -0.53, "rev-vdW-DF2": -0.38, "RPBE-D3": -0.31, "HSE06-D3": -0.68, "ωB97M-V": -0.54}], "agreement": {"margin": 0.05, "all methods": {"on_each_member's_sign": {"agree": 3, "disagree": 0}, "on_each_pair's_order": {"agree": 2, "disagree": 0, "too_close_to_tell": 1}}, "rev-vdW-DF2 against r²SCAN+rVV10": {"on_each_member's_sign": {"agree": 3, "disagree": 0}, "on_each_pair's_order": {"agree": 3, "disagree": 0}, "mean_difference": 0.147, "mean_absolute_difference_as_percent_of_the_mean_size": 21.7, "mean_absolute_difference_in_changes_between_members_as_percent_of_their_mean_size": 3.4}, "RPBE-D3 against r²SCAN+rVV10": {"on_each_member's_sign": {"agree": 3, "disagree": 0}, "on_each_pair's_order": {"agree": 3, "disagree": 0}, "mean_difference": 0.273, "mean_absolute_difference_as_percent_of_the_mean_size": 40.4, "mean_absolute_difference_in_changes_between_members_as_percent_of_their_mean_size": 41.4}, "HSE06-D3 against r²SCAN+rVV10": {"on_each_member's_sign": {"agree": 3, "disagree": 0}, "on_each_pair's_order": {"agree": 2, "disagree": 0, "too_close_to_tell": 1}, "mean_difference": -0.09, "mean_absolute_difference_as_percent_of_the_mean_size": 13.3, "mean_absolute_difference_in_changes_between_members_as_percent_of_their_mean_size": 51.7}, "ωB97M-V against r²SCAN+rVV10": {"on_each_member's_sign": {"agree": 3, "disagree": 0}, "on_each_pair's_order": {"agree": 3, "disagree": 0}, "mean_difference": 0.0233, "mean_absolute_difference_as_percent_of_the_mean_size": 4.4, "mean_absolute_difference_in_changes_between_members_as_percent_of_their_mean_size": 24.1}}}]}